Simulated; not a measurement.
{"material": "Pmc2₁ AlGaN₂(110) [wurtzite (10-10)] on P6₃/mmc GaSe(0001)", "family": "junctions of semiconductors and insulators", "design": {"substrate": "GaSe P6_3/mmc", "film": "AlGaN2", "fit": 1}, "method": "One abrupt interface between two stoichiometric slabs in vacuum, at 0 K, with the film strained to the substrate. Indices are on the axes of each space group's standard setting. Each crystal was relaxed beforehand in r²SCAN+rVV10 in VASP. The learned potential PET-MAD ranked its faces and endings, and with D3 chose the arrangement, and but for magnetic metals and some other magnets set the film's thinning and inner displacements and each slab's far face, which DFT holds as they are. r²SCAN+rVV10 in our DFT code (PAW, 480 eV, dipole correction) relaxed up to 6 Å on each side of the interface, and the same atoms of each slab alone, for up to three pairs of endings. The values are those of the pair with the highest work of separation less the cost of its two cuts, which is the potential's less what the bare slabs gain in DFT. Band edges are those of the unstrained bulk crystals in HSE06, plus any spin–orbit shift from r²SCAN in VASP, lined up by the atoms' potentials in each slab's middle, and followed to the interface along any field there.", "check_against_measurements": {"summary": "The valence offsets were compared with published measurements on 103 pairs, whatever face was measured, and the conduction offsets on 40, many of them derived from measured gaps. They were 0.91 and 0.93 eV off (root mean square). Half of the valence offsets were within 0.38 eV, but 19 missed by over 1 eV, and the worst by 3.9 eV. Sorted afterwards, those with a face that is said to be made neutral by a partly filled plane, or with a warning of a field, did no better than predicting no change, and those with a gap of over 6 eV were about 1.2 eV off. The work and the dipole are unchecked. About a fifth of the library was added after this comparison: most of its magnets, ordered alloys and semimetals, every crystal of over 24 atoms, and those with Pr, Nd or a noble gas.", "properties": {"valence offset": {"bar": "missed, with a mean error in a change of 0.92 eV, against a bar of 0.35 and 1.76 for predicting no change", "least_change_taken_as_resolved": "0.95 eV"}, "conduction offset": {"bar": "missed, with a mean error in a change of 0.70 eV, against a bar of 0.35 and 1.42 for predicting no change", "least_change_taken_as_resolved": "0.95 eV"}}}, "warnings": ["AlGaN₂ is a small ordered cell, which stands for a crystal whose mixed atoms are usually disordered. Its gap and band edges may differ from a random one's by a few tenths of an eV.", "Nothing tests how far the two crystals would react in time, or whether this interface could be grown. Other faces, endings or oxygen contents can give very different values."], "substrate": {"formula": "GaSe", "space_group": "P6_3/mmc", "lattice_lengths_A": [3.757, 3.757, 16.024], "face": "(0001)", "cells_in_the_ending": 1, "outer_planes_before_relaxing": "Se, Ga at 1.2 Å", "on_the_relaxed_bare_face": "each element's outermost atom lies at a depth of 0.0 Å for Se and 1.2 Å for Ga", "hse06_gap_eV": 1.79, "r2scan_rvv10_gap_without_spin_orbit_coupling_eV": 1.41, "spin_orbit_coupling_included": true, "bare_ionisation_energy_eV": 5.44, "bare_electron_affinity_eV": 3.64}, "film": {"formula": "AlGaN2", "space_group": "Pmc2_1", "lattice_lengths_A": [3.141, 5.435, 5.088], "face": "(110)", "cells_in_the_ending": 1, "outer_planes_before_relaxing": "AlGaN₂, AlGaN₂ at 0.9 Å, AlGaN₂ at 2.7 Å", "on_the_relaxed_bare_face": "each element's outermost atom lies at a depth of 0.0 Å for N, 0.2 Å for Ga and 0.2 Å for Al", "note": "The lattice lengths are the unstrained crystal's, and the bare levels the strained film's.", "hse06_gap_eV": 4.39, "r2scan_rvv10_gap_without_spin_orbit_coupling_eV": 3.55, "spin_orbit_coupling_included": true, "bare_ionisation_energy_eV": 6.74, "bare_electron_affinity_eV": 2.35}, "fit": "3 cells of AlGaN₂(110) on 8 of GaSe(0001), with [1-10] along [1-100], in 97.8 Å² and 264 atoms; the film is strained by +3.7% and −1.5% in the plane and −0.8% along its normal", "values": {"valence_offset_eV": -1.05, "conduction_offset_eV": 1.55, "work_of_separation_J_per_m2": 0.37, "shortest_distance_across_A": 3.31, "interface_dipole_eV": 0.25, "alignment": "straddling (type I), with the lower conduction edge in GaSe and the higher valence edge in GaSe"}, "standard_errors": {}, "definitions": {"valence_offset_eV": "The film's valence edge less the substrate's.", "conduction_offset_eV": "The film's conduction edge less the substrate's.", "work_of_separation_J_per_m2": "The energy to part the interface into two relaxed slabs, with the film still strained.", "shortest_distance_across_A": "The shortest distance between an atom of the substrate and one of the film.", "interface_dipole_eV": "How far joining raises the film's levels against the substrate's, from where a common vacuum level puts them."}, "search": ["the learned potential PET-MAD, with D3's dispersion, relaxed 32 placings, and has a work of separation of 0.38 J/m² for this one", "GaSe ends, before relaxing and in one cell of its face, in Se, Ga at 1.2 Å", "AlGaN₂ ends, before relaxing and in one cell of its face, in AlGaN₂, AlGaN₂ at 0.9 Å, AlGaN₂ at 2.7 Å", "AlGaN₂'s indices are on its ordered cell's axes, and its (110) is the (10-10) face of its parent wurtzite"], "other_endings": [], "bonding": "shortest distance across 3.31 Å (N–Se, the film's atom first); contacts within 1.17 times their covalent radii and 0.7 Å of both atoms' shortest: none", "structure": {"cell_A": [[0.0, 6.508, 0.0], [-15.03, 0.0, 0.0], [0.0, 0.0, 53.76]], "symbols": "Se Ga Ga Se Se Ga Ga Se Se Ga Ga Se Se Ga Ga Se Se Ga Ga Se Se Ga Ga Se Se Ga Ga Se Se Ga Ga Se Se Ga Ga Se Se Ga Ga Se Se Ga Ga Se Se Ga Ga Se Se Ga Ga Se Se Ga Ga Se Se Ga Ga Se Se Ga Ga Se Se Ga Ga Se Se Ga Ga Se Se Ga Ga Se Se Ga Ga Se Se Ga Ga Se Se Ga Ga Se Se Ga Ga Se Se Ga Ga Se N Ga Al N N Al Ga N N Ga Al N N Al Ga N N Ga Al N N Al Ga N N Ga Al N N Al Ga N N Ga Al N N Al Ga N N Ga Al N N Al Ga N N Ga Al N N Al Ga N N Ga Al N N Al Ga N N Ga Al N N Al Ga N N Ga Al N N Al Ga N N Ga Al N N Al Ga N N Ga Al N N Al Ga N N Ga Al N N Al Ga N N Ga Al N N Al Ga N N Ga Al N N Al Ga N N Ga Al N N Al Ga N N Ga Al N N Al Ga N N Ga Al N N Al Ga N N Ga Al N N Al Ga N N Ga Al N N Al Ga N N Ga Al N N Al Ga N", "substrate_atoms": 96, "positions_from_the_learned_potential_A": [[-11.27, 2.17, 6.59], [-9.4, 1.09, 7.76], [-9.39, 1.08, 10.2], [-11.27, 2.17, 11.36], [-9.39, 1.08, 14.62], [-11.27, 2.17, 15.78], [-11.27, 2.17, 18.21], [-9.39, 1.08, 19.37], [-11.27, 2.17, 22.63], [-9.4, 1.08, 23.77], [-9.4, 1.1, 26.19], [-11.25, 2.16, 27.39], [-13.15, 5.43, 6.59], [-11.27, 4.34, 7.76], [-11.27, 4.34, 10.2], [-13.15, 5.42, 11.36], [-11.27, 4.34, 14.62], [-13.15, 5.42, 15.78], [-13.15, 5.42, 18.21], [-11.27, 4.34, 19.37], [-13.15, 5.42, 22.63], [-11.27, 4.35, 23.81], [-11.27, 4.32, 26.26], [-13.18, 5.42, 27.37], [-7.52, 2.17, 6.59], [-5.64, 1.09, 7.76], [-5.64, 1.08, 10.2], [-7.52, 2.17, 11.36], [-5.64, 1.08, 14.62], [-7.52, 2.17, 15.78], [-7.52, 2.17, 18.21], [-5.64, 1.08, 19.37], [-7.52, 2.17, 22.63], [-5.64, 1.08, 23.79], [-5.65, 1.07, 26.23], [-7.53, 2.16, 27.36], [-9.39, 5.43, 6.59], [-7.52, 4.34, 7.76], [-7.51, 4.34, 10.2], [-9.39, 5.42, 11.36], [-7.52, 4.34, 14.62], [-9.39, 5.42, 15.78], [-9.39, 5.42, 18.21], [-7.52, 4.34, 19.37], [-9.39, 5.42, 22.63], [-7.52, 4.35, 23.8], [-7.51, 4.34, 26.25], [-9.39, 5.44, 27.42], [-3.76, 2.17, 6.59], [-1.88, 1.09, 7.76], [-1.88, 1.08, 10.2], [-3.76, 2.17, 11.36], [-1.88, 1.08, 14.62], [-3.76, 2.17, 15.78], [-3.76, 2.17, 18.21], [-1.88, 1.08, 19.37], [-3.76, 2.17, 22.63], [-1.88, 1.09, 23.8], [-1.87, 1.06, 26.26], [-3.78, 2.16, 27.39], [-5.64, 5.43, 6.59], [-3.76, 4.34, 7.76], [-3.76, 4.34, 10.2], [-5.64, 5.42, 11.36], [-3.76, 4.34, 14.62], [-5.64, 5.42, 15.78], [-5.64, 5.42, 18.21], [-3.76, 4.34, 19.37], [-5.64, 5.42, 22.63], [-3.76, 4.33, 23.78], [-3.76, 4.34, 26.21], [-5.61, 5.42, 27.4], [-0.0, 2.17, 6.59], [-13.15, 1.09, 7.76], [-13.15, 1.08, 10.2], [0.0, 2.17, 11.36], [-13.15, 1.08, 14.62], [0.0, 2.17, 15.78], [0.0, 2.17, 18.21], [-13.15, 1.08, 19.37], [0.0, 2.17, 22.63], [-13.15, 1.09, 23.79], [-13.14, 1.09, 26.23], [-15.02, 2.16, 27.41], [-1.88, 5.43, 6.59], [-0.0, 4.34, 7.76], [-15.03, 4.34, 10.2], [-1.88, 5.42, 11.36], [0.0, 4.34, 14.62], [-1.88, 5.42, 15.78], [-1.88, 5.42, 18.21], [0.0, 4.34, 19.37], [-1.88, 5.42, 22.63], [-0.0, 4.33, 23.78], [-0.01, 4.32, 26.21], [-1.87, 5.4, 27.37], [-14.51, 2.09, 47.15], [-1.29, 2.07, 46.96], [-1.3, 5.31, 46.96], [-14.57, 5.27, 47.17], [-2.06, 3.72, 46.41], [-3.94, 3.7, 46.42], [-3.96, 0.41, 46.44], [-2.0, 0.4, 46.35], [-14.49, 3.72, 44.54], [-1.41, 3.7, 44.49], [-1.41, 0.43, 44.5], [-14.56, 0.4, 44.51], [-2.04, 5.35, 43.69], [-3.94, 5.32, 43.67], [-3.94, 2.05, 43.67], [-1.98, 2.03, 43.66], [-14.5, 5.35, 41.85], [-1.43, 5.32, 41.85], [-1.42, 2.06, 41.85], [-14.55, 2.02, 41.81], [-2.03, 0.47, 41.0], [-3.92, 0.44, 40.96], [-3.93, 3.68, 40.96], [-1.97, 3.65, 40.96], [-14.5, 0.47, 39.15], [-1.43, 0.45, 39.15], [-1.42, 3.69, 39.15], [-14.55, 3.65, 39.12], [-2.03, 2.1, 38.3], [-3.92, 2.07, 38.26], [-3.93, 5.31, 38.26], [-1.97, 5.28, 38.26], [-14.5, 2.1, 36.45], [-1.43, 2.08, 36.45], [-1.42, 5.32, 36.45], [-14.55, 5.28, 36.42], [-2.03, 3.73, 35.6], [-3.92, 3.7, 35.56], [-3.93, 0.44, 35.57], [-1.97, 0.41, 35.56], [-14.5, 3.73, 33.75], [-1.44, 3.71, 33.74], [-1.43, 0.44, 33.75], [-14.57, 0.41, 33.71], [-2.04, 5.36, 32.91], [-3.91, 5.33, 32.91], [-3.91, 2.06, 32.92], [-1.97, 2.04, 32.88], [-14.53, 5.35, 31.05], [-1.45, 5.35, 30.99], [-1.44, 2.06, 31.01], [-14.58, 2.04, 31.01], [-2.05, 0.49, 30.26], [-3.81, 0.46, 30.44], [-3.8, 3.68, 30.45], [-1.99, 3.66, 30.27], [-4.49, 2.09, 47.15], [-6.3, 2.07, 46.96], [-6.31, 5.31, 46.96], [-4.55, 5.27, 47.17], [-7.07, 3.72, 46.41], [-8.95, 3.7, 46.42], [-8.97, 0.41, 46.44], [-7.02, 0.4, 46.35], [-4.47, 3.72, 44.54], [-6.42, 3.7, 44.49], [-6.42, 0.43, 44.5], [-4.54, 0.4, 44.51], [-7.05, 5.35, 43.69], [-8.95, 5.32, 43.67], [-8.95, 2.05, 43.67], [-6.99, 2.03, 43.66], [-4.48, 5.35, 41.85], [-6.44, 5.32, 41.85], [-6.43, 2.06, 41.85], [-4.53, 2.02, 41.81], [-7.04, 0.47, 41.0], [-8.93, 0.44, 40.96], [-8.94, 3.68, 40.96], [-6.98, 3.65, 40.96], [-4.48, 0.47, 39.15], [-6.44, 0.45, 39.15], [-6.43, 3.69, 39.15], [-4.53, 3.65, 39.12], [-7.04, 2.1, 38.3], [-8.93, 2.07, 38.26], [-8.94, 5.31, 38.26], [-6.98, 5.28, 38.26], [-4.48, 2.1, 36.45], [-6.44, 2.08, 36.45], [-6.43, 5.32, 36.45], [-4.53, 5.28, 36.42], [-7.04, 3.73, 35.6], [-8.93, 3.7, 35.56], [-8.94, 0.44, 35.57], [-6.98, 0.41, 35.56], [-4.48, 3.73, 33.75], [-6.45, 3.71, 33.74], [-6.44, 0.43, 33.75], [-4.55, 0.41, 33.72], [-7.05, 5.36, 32.91], [-8.92, 5.33, 32.92], [-8.92, 2.06, 32.91], [-6.98, 2.04, 32.88], [-4.51, 5.36, 31.05], [-6.46, 5.35, 30.99], [-6.46, 2.05, 31.01], [-4.57, 2.04, 31.01], [-7.06, 0.48, 30.26], [-8.83, 0.43, 30.42], [-8.81, 3.69, 30.45], [-7.0, 3.67, 30.27], [-9.5, 2.09, 47.15], [-11.31, 2.07, 46.96], [-11.32, 5.31, 46.96], [-9.56, 5.27, 47.17], [-12.08, 3.72, 46.41], [-13.96, 3.7, 46.42], [-13.98, 0.41, 46.44], [-12.02, 0.4, 46.35], [-9.48, 3.72, 44.54], [-11.43, 3.7, 44.49], [-11.43, 0.43, 44.5], [-9.55, 0.4, 44.51], [-12.06, 5.35, 43.69], [-13.96, 5.32, 43.67], [-13.96, 2.05, 43.67], [-12.0, 2.03, 43.66], [-9.49, 5.35, 41.85], [-11.45, 5.32, 41.85], [-11.44, 2.06, 41.85], [-9.54, 2.02, 41.81], [-12.05, 0.47, 41.0], [-13.94, 0.44, 40.96], [-13.95, 3.68, 40.96], [-11.99, 3.65, 40.96], [-9.49, 0.47, 39.15], [-11.45, 0.45, 39.15], [-11.44, 3.69, 39.15], [-9.54, 3.65, 39.12], [-12.05, 2.1, 38.3], [-13.94, 2.07, 38.26], [-13.95, 5.31, 38.26], [-11.99, 5.28, 38.26], [-9.49, 2.1, 36.45], [-11.45, 2.08, 36.45], [-11.44, 5.32, 36.45], [-9.54, 5.28, 36.42], [-12.05, 3.73, 35.6], [-13.94, 3.7, 35.56], [-13.95, 0.44, 35.57], [-11.99, 0.41, 35.56], [-9.49, 3.72, 33.75], [-11.46, 3.71, 33.74], [-11.45, 0.43, 33.75], [-9.56, 0.41, 33.72], [-12.06, 5.36, 32.91], [-13.94, 5.33, 32.91], [-13.93, 2.06, 32.92], [-11.98, 2.04, 32.88], [-9.52, 5.35, 31.07], [-11.48, 5.34, 30.99], [-11.46, 2.06, 31.0], [-9.57, 2.03, 30.98], [-12.07, 0.48, 30.26], [-13.83, 0.45, 30.44], [-13.83, 3.69, 30.45], [-12.02, 3.67, 30.27]], "relaxed_positions_A": [[-11.27, 2.17, 6.59], [-9.4, 1.09, 7.76], [-9.39, 1.08, 10.2], [-11.27, 2.17, 11.36], [-9.39, 1.08, 14.62], [-11.27, 2.17, 15.78], [-11.27, 2.17, 18.21], [-9.39, 1.08, 19.37], [-11.27, 2.17, 22.63], [-9.4, 1.08, 23.77], [-9.4, 1.1, 26.18], [-11.25, 2.16, 27.38], [-13.15, 5.43, 6.59], [-11.27, 4.34, 7.76], [-11.27, 4.34, 10.2], [-13.15, 5.42, 11.36], [-11.27, 4.34, 14.62], [-13.15, 5.42, 15.78], [-13.15, 5.42, 18.21], [-11.27, 4.34, 19.37], [-13.15, 5.42, 22.63], [-11.27, 4.35, 23.8], [-11.28, 4.32, 26.25], [-13.18, 5.42, 27.37], [-7.52, 2.17, 6.59], [-5.64, 1.09, 7.76], [-5.64, 1.08, 10.2], [-7.52, 2.17, 11.36], [-5.64, 1.08, 14.62], [-7.52, 2.17, 15.78], [-7.52, 2.17, 18.21], [-5.64, 1.08, 19.37], [-7.52, 2.17, 22.63], [-5.64, 1.08, 23.79], [-5.65, 1.07, 26.22], [-7.54, 2.16, 27.36], [-9.39, 5.43, 6.59], [-7.52, 4.34, 7.76], [-7.51, 4.34, 10.2], [-9.39, 5.42, 11.36], [-7.52, 4.34, 14.62], [-9.39, 5.42, 15.78], [-9.39, 5.42, 18.21], [-7.52, 4.34, 19.37], [-9.39, 5.42, 22.63], [-7.51, 4.35, 23.8], [-7.5, 4.34, 26.24], [-9.39, 5.44, 27.39], [-3.76, 2.17, 6.59], [-1.88, 1.09, 7.76], [-1.88, 1.08, 10.2], [-3.76, 2.17, 11.36], [-1.88, 1.08, 14.62], [-3.76, 2.17, 15.78], [-3.76, 2.17, 18.21], [-1.88, 1.08, 19.37], [-3.76, 2.17, 22.63], [-1.88, 1.09, 23.8], [-1.87, 1.06, 26.25], [-3.78, 2.16, 27.38], [-5.64, 5.43, 6.59], [-3.76, 4.34, 7.76], [-3.76, 4.34, 10.2], [-5.64, 5.42, 11.36], [-3.76, 4.34, 14.62], [-5.64, 5.42, 15.78], [-5.64, 5.42, 18.21], [-3.76, 4.34, 19.37], [-5.64, 5.42, 22.63], [-3.76, 4.33, 23.78], [-3.76, 4.35, 26.2], [-5.61, 5.42, 27.4], [-0.0, 2.17, 6.59], [-13.15, 1.09, 7.76], [-13.15, 1.08, 10.2], [0.0, 2.17, 11.36], [-13.15, 1.08, 14.62], [0.0, 2.17, 15.78], [0.0, 2.17, 18.21], [-13.15, 1.08, 19.37], [0.0, 2.17, 22.63], [-13.15, 1.09, 23.79], [-13.14, 1.09, 26.22], [-15.01, 2.17, 27.39], [-1.88, 5.43, 6.59], [-0.0, 4.34, 7.76], [-15.03, 4.34, 10.2], [-1.88, 5.42, 11.36], [0.0, 4.34, 14.62], [-1.88, 5.42, 15.78], [-1.88, 5.42, 18.21], [0.0, 4.34, 19.37], [-1.88, 5.42, 22.63], [-0.0, 4.33, 23.77], [-0.01, 4.33, 26.19], [-1.87, 5.4, 27.37], [-14.51, 2.09, 47.17], [-1.29, 2.07, 46.97], [-1.29, 5.31, 46.97], [-14.57, 5.27, 47.18], [-2.06, 3.72, 46.42], [-3.94, 3.7, 46.43], [-3.95, 0.41, 46.45], [-2.0, 0.4, 46.36], [-14.49, 3.72, 44.55], [-1.4, 3.7, 44.5], [-1.41, 0.43, 44.51], [-14.56, 0.4, 44.52], [-2.04, 5.35, 43.7], [-3.94, 5.32, 43.68], [-3.94, 2.05, 43.68], [-1.98, 2.03, 43.67], [-14.5, 5.35, 41.86], [-1.42, 5.32, 41.86], [-1.41, 2.06, 41.86], [-14.55, 2.02, 41.83], [-2.03, 0.47, 41.01], [-3.92, 0.44, 40.97], [-3.93, 3.68, 40.97], [-1.97, 3.65, 40.97], [-14.5, 0.47, 39.16], [-1.42, 0.44, 39.16], [-1.41, 3.69, 39.16], [-14.55, 3.65, 39.13], [-2.03, 2.1, 38.31], [-3.92, 2.07, 38.27], [-3.93, 5.31, 38.27], [-1.97, 5.28, 38.27], [-14.5, 2.1, 36.47], [-1.42, 2.07, 36.46], [-1.41, 5.32, 36.46], [-14.55, 5.28, 36.43], [-2.03, 3.73, 35.61], [-3.92, 3.7, 35.58], [-3.93, 0.43, 35.58], [-1.97, 0.4, 35.57], [-14.5, 3.73, 33.76], [-1.43, 3.71, 33.75], [-1.43, 0.44, 33.76], [-14.57, 0.41, 33.73], [-2.04, 5.36, 32.92], [-3.91, 5.33, 32.91], [-3.91, 2.06, 32.92], [-1.97, 2.04, 32.89], [-14.53, 5.36, 31.07], [-1.46, 5.35, 30.99], [-1.44, 2.06, 31.01], [-14.58, 2.04, 31.03], [-2.06, 0.49, 30.27], [-3.82, 0.46, 30.43], [-3.8, 3.68, 30.43], [-1.99, 3.67, 30.28], [-4.49, 2.09, 47.17], [-6.3, 2.07, 46.97], [-6.3, 5.31, 46.97], [-4.55, 5.27, 47.18], [-7.07, 3.72, 46.42], [-8.95, 3.7, 46.43], [-8.96, 0.41, 46.45], [-7.01, 0.4, 46.36], [-4.47, 3.72, 44.55], [-6.41, 3.7, 44.5], [-6.42, 0.43, 44.51], [-4.54, 0.4, 44.52], [-7.05, 5.35, 43.7], [-8.95, 5.32, 43.68], [-8.95, 2.05, 43.68], [-6.99, 2.03, 43.67], [-4.48, 5.35, 41.86], [-6.43, 5.32, 41.86], [-6.42, 2.06, 41.86], [-4.53, 2.02, 41.83], [-7.04, 0.47, 41.01], [-8.93, 0.44, 40.97], [-8.94, 3.68, 40.97], [-6.98, 3.65, 40.97], [-4.48, 0.47, 39.16], [-6.43, 0.44, 39.16], [-6.42, 3.69, 39.16], [-4.53, 3.65, 39.13], [-7.04, 2.1, 38.31], [-8.93, 2.07, 38.27], [-8.94, 5.31, 38.27], [-6.98, 5.28, 38.27], [-4.48, 2.1, 36.47], [-6.43, 2.07, 36.46], [-6.42, 5.32, 36.46], [-4.53, 5.28, 36.43], [-7.04, 3.73, 35.61], [-8.93, 3.7, 35.58], [-8.94, 0.43, 35.58], [-6.98, 0.4, 35.57], [-4.48, 3.73, 33.76], [-6.44, 3.71, 33.75], [-6.44, 0.43, 33.76], [-4.55, 0.41, 33.73], [-7.05, 5.36, 32.92], [-8.92, 5.33, 32.92], [-8.92, 2.06, 32.92], [-6.98, 2.03, 32.89], [-4.5, 5.36, 31.07], [-6.46, 5.35, 30.99], [-6.46, 2.06, 31.01], [-4.57, 2.04, 31.03], [-7.06, 0.48, 30.26], [-8.83, 0.43, 30.42], [-8.81, 3.7, 30.44], [-7.0, 3.67, 30.28], [-9.5, 2.09, 47.17], [-11.31, 2.07, 46.97], [-11.31, 5.31, 46.97], [-9.56, 5.27, 47.18], [-12.08, 3.72, 46.42], [-13.96, 3.7, 46.43], [-13.97, 0.41, 46.45], [-12.02, 0.4, 46.36], [-9.48, 3.72, 44.55], [-11.42, 3.7, 44.5], [-11.43, 0.43, 44.51], [-9.55, 0.4, 44.52], [-12.06, 5.35, 43.7], [-13.96, 5.32, 43.68], [-13.96, 2.05, 43.68], [-12.0, 2.03, 43.67], [-9.49, 5.35, 41.86], [-11.44, 5.32, 41.86], [-11.43, 2.06, 41.86], [-9.54, 2.02, 41.83], [-12.05, 0.47, 41.01], [-13.94, 0.44, 40.97], [-13.95, 3.68, 40.97], [-11.99, 3.65, 40.97], [-9.49, 0.47, 39.16], [-11.44, 0.44, 39.16], [-11.43, 3.69, 39.16], [-9.54, 3.65, 39.13], [-12.05, 2.1, 38.31], [-13.94, 2.07, 38.27], [-13.95, 5.31, 38.27], [-11.99, 5.28, 38.27], [-9.49, 2.1, 36.47], [-11.44, 2.07, 36.46], [-11.43, 5.32, 36.46], [-9.54, 5.28, 36.43], [-12.05, 3.73, 35.61], [-13.94, 3.7, 35.58], [-13.95, 0.43, 35.58], [-11.99, 0.4, 35.57], [-9.49, 3.72, 33.76], [-11.45, 3.71, 33.75], [-11.45, 0.43, 33.76], [-9.56, 0.41, 33.73], [-12.06, 5.36, 32.92], [-13.93, 5.33, 32.91], [-13.92, 2.06, 32.92], [-11.98, 2.04, 32.89], [-9.52, 5.35, 31.09], [-11.47, 5.35, 30.99], [-11.46, 2.06, 31.01], [-9.57, 2.04, 31.0], [-12.07, 0.49, 30.26], [-13.83, 0.45, 30.43], [-13.83, 3.69, 30.43], [-12.02, 3.67, 30.28]], "largest_force_eV_per_A": 0.049}, "run_times": ["structure search with the learned potential PET-MAD and D3 (264 atoms): 588 s on 16 vCPUs (AMD EPYC).", "r²SCAN+rVV10 potentials and edges of a bulk crystal in our DFT code, 2 runs (8 atoms): 5 to 7 s each on 16 vCPUs (AMD EPYC, Intel Xeon).", "HSE06 band edges of a bulk crystal in our DFT code, 2 runs (8 atoms): 7 s each on 16 vCPUs (AMD EPYC).", "r²SCAN+rVV10 relaxation of a slab in our DFT code, 3 runs (96 to 264 atoms): 186 to 1,017 s each on 16 vCPUs (Intel Xeon).", "r²SCAN+rVV10 single point of a slab in our DFT code, 3 runs (96 to 264 atoms): 121 to 511 s each on 16 vCPUs (Intel Xeon)."]}